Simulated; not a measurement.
{"formula": "V3WSe8", "space_group": "Cm", "property": "a calculation that gave no result", "of": {"calculation": "a fit to the energies of spin orders", "settings": {"transition": "Néel"}}, "method": {"name": "a fit to the energies of spin orders, for the crystal as relaxed in r²SCAN+rVV10", "program": "The DFT code for the ground state"}, "notes": ["Those differ slightly, which adds to the error of any difference between the runs, and can by itself fail a check.", "The remaining notes are on the crystal's structure and ground state.", "r²SCAN+rVV10 can choose the wrong magnetic order, or give one to a crystal that really has none."], "caution": "The crystal's structure or ground state is in some doubt; see the notes after the results.", "structure": {"cell": {"a": 12.991, "b": 3.32, "c": 11.542, "beta": 98.62}, "sites": [["V", "2a", 0, 0, 0], ["V", "2a", 0.0006, 0, 0.5057], ["V", "2a", 0.5, 0, 0.2512], ["W", "2a", 0.5004, 0, 0.7443], ["Se", "2a", 0.1225, 0, 0.3556], ["Se", "2a", 0.1263, 0, 0.8549], ["Se", "2a", 0.3736, 0, 0.5577], ["Se", "2a", 0.3769, 0, 0.0639], ["Se", "2a", 0.6234, 0, 0.1054], ["Se", "2a", 0.6279, 0, 0.601], ["Se", "2a", 0.8743, 0, 0.8119], ["Se", "2a", 0.878, 0, 0.3147]], "relaxed_in": "r²SCAN+rVV10", "starting_structure": "a guess, made by putting other elements into another crystal's structure, and relaxing or resizing it with learned potentials"}, "ground_state": {"method": "r²SCAN+rVV10", "program": "dft", "energy_above_hull_meV_per_atom": 21, "magnetic_order": "antiferromagnetic"}, "notes_on_the_results": {"notes": ["The calculation in r²SCAN+rVV10 gave no ordering temperature. The couplings were to be fitted to the energies of collinear orders. 14 runs were made, in cells of up to 24 atoms, of which 10 are left out, for moments that changed their sizes or directions. The k-meshes have 96 to 180 points. That leaves too few to fix the couplings, so there are no values. Spins that turn over or change size with their order don't follow a Heisenberg model.", "The remaining notes are on the crystal's structure and ground state.", "Calculated moments can open a gap as narrow as this crystal's in one that is really a metal, as r²SCAN's do in TaSe₂, though a real gap may also be wider."]}, "run_times": {"this_calculation": ["r²SCAN+rVV10 single point, 14 runs (spin-polarised): from 28 s (12 atoms, 180 k-points) to 2.5 min (24 atoms, 100 k-points) on 16 vCPUs (AMD EPYC), summing to 17 min.", "r²SCAN+rVV10 single point, 2 runs (24 atoms, 100 k-points, spin-polarised): 5.4 to 7.4 min each on 16 vCPUs (AMD EPYC).", "r²SCAN+rVV10 single point (24 atoms, 100 k-points, spin-polarised): 16 min on 32 vCPUs (AMD EPYC).", "r²SCAN+rVV10 single point, with its SCF unconverged (24 atoms, 100 k-points, spin-polarised): 24 min on 16 vCPUs (AMD EPYC).", "Together these used 23 vCPU-hours."]}}